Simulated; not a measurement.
{"formula": "Lu6IrBr10", "space_group": "P-1", "property": "effective masses", "method": {"name": "r²SCAN+rVV10 without spin–orbit coupling or phonons, as the bare bands' conductivity masses, averaged over each edge's carriers at 300 K", "program": "The DFT code and BoltzTraP2 26.3.1"}, "notes": ["A carrier's mass is the harmonic mean over directions.", "The distance to the next band is the least at one k-point, among the states within 0.1 eV of the edge.", "A density-of-states mass is that of one band with both spins which would hold as many carriers.", "Spin–orbit coupling on its heavy atoms can change the masses markedly.", "The moments are held in their order, which a real crystal may have lost at 300 K. Another order, even of nearly the same energy, can halve or double a heavy mass.", "Coordinates of k are in the reciprocal axes of the conventional cell.", "The remaining notes are on the crystal's structure and ground state.", "r²SCAN+rVV10 can choose the wrong magnetic order, or give one to a crystal that really has none."], "caution": "Some of these results are doubtful; see the notes after them.", "structure": {"cell": {"a": 7.078, "b": 8.845, "c": 8.935, "alpha": 108.16, "beta": 97.14, "gamma": 105.39}, "sites": [["Lu", "2i", 0.0188, 0.6981, 0.9038], ["Lu", "2i", 0.1217, 0.0423, 0.7467], ["Lu", "2i", 0.3679, 0.1441, 0.1808], ["Ir", "1a", 0, 0, 0], ["Br", "2i", 0.0888, 0.3741, 0.8214], ["Br", "2i", 0.2082, 0.732, 0.6431], ["Br", "2i", 0.2652, 0.0847, 0.4658], ["Br", "2i", 0.3692, 0.4705, 0.2796], ["Br", "2i", 0.4457, 0.8196, 0.0893]], "relaxed_in": "r²SCAN+rVV10", "starting_structure": "a guess, made by putting other elements into another crystal's structure, and relaxing or resizing it with learned potentials"}, "values": {"electron_mass_mₑ": 3.2, "electron_masses_by_direction_mₑ": {"at 25° from [10−1]": 2.2, "at 18° from b": 2.9, "at 17° from [111]": 8.8}, "electron_density_of_states_mass_mₑ": 2.5, "effective_density_of_conduction_states_at_300_K_per_cm3": 1e+20, "conduction_bottom_at": "near k = (0.25, −0.35, 0.17)", "distance_to_the_next_conduction_band_of_its_spin_eV": 1.13, "distance_to_the_conduction_bottom_of_the_other_spin_eV": 1.16, "hole_mass_mₑ": 1.6, "hole_masses_by_direction_mₑ": {"at 4° from [01−1]": 0.99, "at 12° from [1−1−1]": 1.8, "at 15° from the normal to the bc plane": 4.0}, "hole_density_of_states_mass_mₑ": 3.2, "effective_density_of_valence_states_at_300_K_per_cm3": 1.4e+20, "valence_top_at": "zone-boundary point k = (0.5, 0, −0.5)", "distance_to_the_next_valence_band_of_its_spin_eV": 0.1, "distance_to_the_valence_top_of_the_other_spin_eV": 0.01}, "ground_state": {"method": "r²SCAN+rVV10", "program": "dft", "energy_above_hull_meV_per_atom": 25, "magnetic_order": "ferromagnetic", "kind_of_order_is_decided_in_this_method": false}, "notes_on_the_results": {"notes": ["The gap of these bands, 0.14 eV, is well under HSE06's, 0.48, so their edges may be other states than the real ones, or have other shapes.", "The remaining notes are on the crystal's structure and ground state.", "In r²SCAN+rVV10, a gap as narrow as this crystal's is often half the real one, or less."], "on_the_method": {"known_error": "We have no test on magnets or on bands as narrow as its electrons', whose masses depend strongly on the functional, and whose real carriers often hop as small polarons."}}, "run_times": {"this_property": ["r²SCAN+rVV10 single point with band energies, 6 runs (17 atoms, 96 k-points, spin-polarised): from 33 s (bands at 62 k-points) to 7.3 min (bands at 320 k-points) on 16 vCPUs, summing to 14 min.", "BoltzTraP2, band interpolation and Boltzmann transport (17 atoms, 6 bands, 580 irreducible k-points): 10 s on 4 vCPUs (Intel Xeon).", "Together these used 3.8 vCPU-hours."]}}